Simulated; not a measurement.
{"series": "Paramagnetic pairs with P on a site of Si in orthorhombic Si₂N₂O, at the charge -1", "what_changes": "its partner (a small v is a vacancy)", "about": "These values are gathered from the members' own records, and the series may have further members that aren't given here. A pair of members is compared in the methods that have both. The methods disagree on it if two put it in opposite orders, each by more than any stated margin, and it's otherwise too close to tell if one is within that margin. Signs are counted likewise. A percentage is null where the mean size is within the margin. Agreement between methods doesn't show that they're right.", "quantities": [{"quantity": "the principal hyperfine coupling of ¹⁴N, for the shell and along the axis where it's largest in HSE06, in MHz", "methods_and_checks": ["These are calculated by DFT in VASP, in HSE06, a dielectric-dependent PBE0, r²SCAN and PBEsol, all at HSE06's static structure, with no spin–orbit coupling. Even in the hybrids, a small isotropic part can be off by tens of per cent or more for that reason, as each record's tests on radicals show. Each cell has one k-point. For the same spin density a coupling goes as 1/S. Against measured couplings, HSE06's median error in size was 7% for nuclei other than transition-metal guests' own, which passed our check, and 39% for those, which missed it: d³ and d⁵ ions were too small, and the d⁷ and d⁸ ions of Co, Ni and Cu too large."], "members": [{"member": "Al_Si, S = 1/2", "note": "never the lowest charge", "HSE06": 116.0, "DD-PBE0": 117.0, "r²SCAN": 119.0, "PBEsol": 108.0}, {"member": "B_Si, S = 1/2", "note": "never the lowest charge", "HSE06": 93.5, "DD-PBE0": 94.0, "r²SCAN": 96.4, "PBEsol": 91.6}, {"member": "C_N, S = 1/2", "note": "never the lowest charge", "HSE06": 98.9, "DD-PBE0": 100.0, "r²SCAN": 103.0, "PBEsol": 91.3}, {"member": "F_O, S = 1/2", "note": "never the lowest charge", "HSE06": 72.8, "DD-PBE0": 74.2, "r²SCAN": 74.6, "PBEsol": 67.1}, {"member": "H_i, S = 1/2", "note": "never the lowest charge", "HSE06": 24.5, "DD-PBE0": 24.8, "r²SCAN": 27.1, "PBEsol": 23.1}, {"member": "P_Si, S = 1/2", "note": "never the lowest charge", "HSE06": 8.21, "DD-PBE0": 8.48, "r²SCAN": 11.5, "PBEsol": 6.25}], "agreement": {"margin": 1.0, "all methods": {"on_each_member's_sign": {"agree": 6, "disagree": 0}, "on_each_pair's_order": {"agree": 14, "disagree": 0, "too_close_to_tell": 1}}, "DD-PBE0 against HSE06": {"on_each_member's_sign": {"agree": 6, "disagree": 0}, "on_each_pair's_order": {"agree": 15, "disagree": 0}, "mean_difference": 0.762, "mean_absolute_difference_as_percent_of_the_mean_size": 1.1, "mean_absolute_difference_in_changes_between_members_as_percent_of_their_mean_size": 1.1}, "r²SCAN against HSE06": {"on_each_member's_sign": {"agree": 6, "disagree": 0}, "on_each_pair's_order": {"agree": 15, "disagree": 0}, "mean_difference": 2.95, "mean_absolute_difference_as_percent_of_the_mean_size": 4.3, "mean_absolute_difference_in_changes_between_members_as_percent_of_their_mean_size": 1.7}, "PBEsol against HSE06": {"on_each_member's_sign": {"agree": 6, "disagree": 0}, "on_each_pair's_order": {"agree": 14, "disagree": 0, "too_close_to_tell": 1}, "mean_difference": -4.43, "mean_absolute_difference_as_percent_of_the_mean_size": 6.4, "mean_absolute_difference_in_changes_between_members_as_percent_of_their_mean_size": 6.9}}}, {"quantity": "the principal hyperfine coupling of ¹⁷O, for the shell and along the axis where it's largest in HSE06, in MHz", "methods_and_checks": ["These are calculated by DFT in VASP, in HSE06, a dielectric-dependent PBE0, r²SCAN and PBEsol, all at HSE06's static structure, with no spin–orbit coupling. Even in the hybrids, a small isotropic part can be off by tens of per cent or more for that reason, as each record's tests on radicals show. Each cell has one k-point. For the same spin density a coupling goes as 1/S. Against measured couplings, HSE06's median error in size was 7% for nuclei other than transition-metal guests' own, which passed our check, and 39% for those, which missed it: d³ and d⁵ ions were too small, and the d⁷ and d⁸ ions of Co, Ni and Cu too large."], "members": [{"member": "Al_Si, S = 1/2", "note": "never the lowest charge", "HSE06": -149.0, "DD-PBE0": -152.0, "r²SCAN": -160.0, "PBEsol": -136.0}, {"member": "B_Si, S = 1/2", "note": "never the lowest charge", "HSE06": -157.0, "DD-PBE0": -158.0, "r²SCAN": -160.0, "PBEsol": -152.0}, {"member": "C_N, S = 1/2", "note": "never the lowest charge", "HSE06": -172.0, "DD-PBE0": -176.0, "r²SCAN": -181.0, "PBEsol": -155.0}, {"member": "F_O, S = 1/2", "note": "never the lowest charge", "HSE06": -39.0, "DD-PBE0": -39.6, "r²SCAN": -42.1, "PBEsol": -37.0}, {"member": "H_i, S = 1/2", "note": "never the lowest charge", "HSE06": -26.3, "DD-PBE0": -27.0, "r²SCAN": -32.1, "PBEsol": -21.6}, {"member": "P_Si, S = 1/2", "note": "never the lowest charge", "HSE06": -43.0, "DD-PBE0": -44.1, "r²SCAN": -51.0, "PBEsol": -36.5}], "agreement": {"margin": 1.0, "all methods": {"on_each_member's_sign": {"agree": 6, "disagree": 0}, "on_each_pair's_order": {"agree": 13, "disagree": 0, "too_close_to_tell": 2}}, "DD-PBE0 against HSE06": {"on_each_member's_sign": {"agree": 6, "disagree": 0}, "on_each_pair's_order": {"agree": 15, "disagree": 0}, "mean_difference": -1.73, "mean_absolute_difference_as_percent_of_the_mean_size": 1.8, "mean_absolute_difference_in_changes_between_members_as_percent_of_their_mean_size": 2.0}, "r²SCAN against HSE06": {"on_each_member's_sign": {"agree": 6, "disagree": 0}, "on_each_pair's_order": {"agree": 14, "disagree": 0, "too_close_to_tell": 1}, "mean_difference": -6.65, "mean_absolute_difference_as_percent_of_the_mean_size": 6.8, "mean_absolute_difference_in_changes_between_members_as_percent_of_their_mean_size": 5.0}, "PBEsol against HSE06": {"on_each_member's_sign": {"agree": 6, "disagree": 0}, "on_each_pair's_order": {"agree": 14, "disagree": 0, "too_close_to_tell": 1}, "mean_difference": 8.03, "mean_absolute_difference_as_percent_of_the_mean_size": 8.2, "mean_absolute_difference_in_changes_between_members_as_percent_of_their_mean_size": 8.5}}}, {"quantity": "the principal hyperfine coupling of ²⁹Si, for the shell and along the axis where it's largest in HSE06, in MHz", "methods_and_checks": ["These are calculated by DFT in VASP, in HSE06, a dielectric-dependent PBE0, r²SCAN and PBEsol, all at HSE06's static structure, with no spin–orbit coupling. Even in the hybrids, a small isotropic part can be off by tens of per cent or more for that reason, as each record's tests on radicals show. Each cell has one k-point. For the same spin density a coupling goes as 1/S. Against measured couplings, HSE06's median error in size was 7% for nuclei other than transition-metal guests' own, which passed our check, and 39% for those, which missed it: d³ and d⁵ ions were too small, and the d⁷ and d⁸ ions of Co, Ni and Cu too large."], "members": [{"member": "Al_Si, S = 1/2", "note": "never the lowest charge", "HSE06": -19.5, "DD-PBE0": -18.7, "r²SCAN": -20.8, "PBEsol": -22.8}, {"member": "B_Si, S = 1/2", "note": "never the lowest charge", "HSE06": -68.0, "DD-PBE0": -65.9, "r²SCAN": -71.5, "PBEsol": -76.8}, {"member": "C_N, S = 1/2", "note": "never the lowest charge", "HSE06": -30.1, "DD-PBE0": -29.0, "r²SCAN": -32.3, "PBEsol": -34.9}, {"member": "F_O, S = 1/2", "note": "never the lowest charge", "HSE06": -94.0, "DD-PBE0": -92.3, "r²SCAN": -100.0, "PBEsol": -100.0}, {"member": "H_i, S = 1/2", "note": "never the lowest charge", "HSE06": -24.0, "DD-PBE0": -23.6, "r²SCAN": -24.4, "PBEsol": -25.6}, {"member": "P_Si, S = 1/2", "note": "never the lowest charge", "HSE06": -60.5, "DD-PBE0": -59.7, "r²SCAN": -63.0, "PBEsol": -64.4}], "agreement": {"margin": 1.0, "all methods": {"on_each_member's_sign": {"agree": 6, "disagree": 0}, "on_each_pair's_order": {"agree": 15, "disagree": 0}}, "DD-PBE0 against HSE06": {"on_each_member's_sign": {"agree": 6, "disagree": 0}, "on_each_pair's_order": {"agree": 15, "disagree": 0}, "mean_difference": 1.15, "mean_absolute_difference_as_percent_of_the_mean_size": 2.3, "mean_absolute_difference_in_changes_between_members_as_percent_of_their_mean_size": 2.1}, "r²SCAN against HSE06": {"on_each_member's_sign": {"agree": 6, "disagree": 0}, "on_each_pair's_order": {"agree": 15, "disagree": 0}, "mean_difference": -2.65, "mean_absolute_difference_as_percent_of_the_mean_size": 5.4, "mean_absolute_difference_in_changes_between_members_as_percent_of_their_mean_size": 6.5}, "PBEsol against HSE06": {"on_each_member's_sign": {"agree": 6, "disagree": 0}, "on_each_pair's_order": {"agree": 15, "disagree": 0}, "mean_difference": -4.73, "mean_absolute_difference_as_percent_of_the_mean_size": 9.6, "mean_absolute_difference_in_changes_between_members_as_percent_of_their_mean_size": 8.4}}}]}